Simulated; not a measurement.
{"material": "F-43m ZnTe(110) on P-4m2 CdZnTe₂(112) [zincblende (110)]", "family": "junctions of semiconductors and insulators", "design": {"substrate": "CdZnTe2", "film": "ZnTe", "fit": 1}, "method": "One abrupt interface between two stoichiometric slabs in vacuum, at 0 K, with the film strained to the substrate. Indices are on the axes of each space group's standard setting. Each crystal was relaxed beforehand in r²SCAN+rVV10 in VASP. The learned potential PET-MAD ranked its faces and endings, and with D3 chose the arrangement, and but for magnetic metals and some other magnets set the film's thinning and inner displacements and each slab's far face, which DFT holds as they are. r²SCAN+rVV10 in our DFT code (PAW, 480 eV, dipole correction) relaxed up to 6 Å on each side of the interface, and the same atoms of each slab alone, for up to three pairs of endings. The values are those of the pair with the highest work of separation less the cost of its two cuts, which is the potential's less what the bare slabs gain in DFT. Band edges are those of the unstrained bulk crystals in HSE06, plus any spin–orbit shift from r²SCAN in VASP, lined up by the atoms' potentials in each slab's middle, and followed to the interface along any field there.", "check_against_measurements": {"summary": "The valence offsets were compared with published measurements on 103 pairs, whatever face was measured, and the conduction offsets on 40, many of them derived from measured gaps. They were 0.91 and 0.93 eV off (root mean square). Half of the valence offsets were within 0.38 eV, but 19 missed by over 1 eV, and the worst by 3.9 eV. Sorted afterwards, those with a face that is said to be made neutral by a partly filled plane, or with a warning of a field, did no better than predicting no change, and those with a gap of over 6 eV were about 1.2 eV off. The work and the dipole are unchecked. About a fifth of the library was added after this comparison: most of its magnets, ordered alloys and semimetals, every crystal of over 24 atoms, and those with Pr, Nd or a noble gas.", "properties": {"valence offset": {"bar": "missed, with a mean error in a change of 0.92 eV, against a bar of 0.35 and 1.76 for predicting no change", "least_change_taken_as_resolved": "0.95 eV"}, "conduction offset": {"bar": "missed, with a mean error in a change of 0.70 eV, against a bar of 0.35 and 1.42 for predicting no change", "least_change_taken_as_resolved": "0.95 eV"}}}, "known_limit": "Our DFT code often warns that a k-mesh, which is shifted off Γ, lacks the crystal's symmetry. For 107 bulk crystals with that warning, the HSE06 gaps were within 0.1 eV of VASP's. Its effect on the slabs is untested.", "warnings": ["CdZnTe₂ is a small ordered cell, which stands for a crystal whose mixed atoms are usually disordered. Its gap and band edges may differ from a random one's by a few tenths of an eV.", "Nothing tests how far the two crystals would react in time, or whether this interface could be grown. Other faces, endings or oxygen contents can give very different values."], "substrate": {"formula": "CdZnTe2", "space_group": "P-4m2", "lattice_lengths_A": [4.431, 4.431, 6.381], "face": "(112)", "cells_in_the_ending": 1, "outer_planes_before_relaxing": "CdZnTe₂, CdZnTe₂ at 2.3 Å", "on_the_relaxed_bare_face": "each element's outermost atom lies at a depth of 0.0 Å for Te, 0.9 Å for Cd and 0.9 Å for Zn", "hse06_gap_eV": 1.53, "r2scan_rvv10_gap_without_spin_orbit_coupling_eV": 1.36, "spin_orbit_coupling_included": true, "bare_ionisation_energy_eV": 5.37, "bare_electron_affinity_eV": 3.84}, "film": {"formula": "ZnTe", "space_group": "F-43m", "lattice_lengths_A": [6.085, 6.085, 6.085], "face": "(110)", "cells_in_the_ending": 1, "outer_planes_before_relaxing": "ZnTe, ZnTe at 2.2 Å", "on_the_relaxed_bare_face": "each element's outermost atom lies at a depth of 0.0 Å for Te and 0.7 Å for Zn", "note": "The lattice lengths are the unstrained crystal's, and the bare levels the strained film's.", "hse06_gap_eV": 2.03, "r2scan_rvv10_gap_without_spin_orbit_coupling_eV": 1.83, "spin_orbit_coupling_included": true, "bare_ionisation_energy_eV": 5.38, "bare_electron_affinity_eV": 3.35}, "fit": "2 cells of ZnTe(110) on 1 of CdZnTe₂(112), with [001] along [1-10], in 56.0 Å² and 76 atoms; the film is strained by +3.9% and +3.0% in the plane and −1.9% along its normal", "values": {"valence_offset_eV": 0.0, "conduction_offset_eV": 0.51, "work_of_separation_J_per_m2": 0.83, "shortest_distance_across_A": 2.64, "interface_dipole_eV": 0.02, "alignment": "between types I and II, as the two valence edges are nearly level"}, "standard_errors": {}, "definitions": {"valence_offset_eV": "The film's valence edge less the substrate's.", "conduction_offset_eV": "The film's conduction edge less the substrate's.", "work_of_separation_J_per_m2": "The energy to part the interface into two relaxed slabs, with the film still strained.", "shortest_distance_across_A": "The shortest distance between an atom of the substrate and one of the film.", "interface_dipole_eV": "How far joining raises the film's levels against the substrate's, from where a common vacuum level puts them."}, "search": ["the learned potential PET-MAD, with D3's dispersion, relaxed 32 placings, and has a work of separation of 0.88 J/m² for this one", "CdZnTe₂ ends, before relaxing and in one cell of its face, in CdZnTe₂, CdZnTe₂ at 2.3 Å", "ZnTe ends, before relaxing and in one cell of its face, in ZnTe, ZnTe at 2.2 Å", "CdZnTe₂'s indices are on its ordered cell's axes, and its (112) is the (110) face of its parent zincblende"], "other_endings": [], "bonding": "shortest distance across 2.64 Å (Zn–Te, the film's atom first); contacts within 1.17 times their covalent radii and 0.7 Å of both atoms' shortest: Zn–Te 3.6 per nm² at 2.64–2.65 Å, Te–Zn 1.8 per nm² at 2.66 Å, Te–Cd 1.8 per nm² at 2.81 Å", "structure": {"cell_A": [[6.266, 0.0, 0.0], [0.0, 8.943, 0.0], [0.0, 0.0, 53.76]], "symbols": "Te Cd Zn Te Te Cd Zn Te Te Cd Zn Te Te Cd Zn Te Te Cd Zn Te Te Cd Zn Te Te Cd Zn Te Te Cd Zn Te Te Cd Zn Te Te Cd Zn Te Zn Te Zn Te Zn Te Zn Te Zn Te Zn Te Zn Te Zn Te Zn Te Zn Te Zn Te Zn Te Zn Te Zn Te Zn Te Zn Te Zn Te Zn Te", "substrate_atoms": 40, "positions_from_the_learned_potential_A": [[1.54, 8.49, 7.13], [2.68, 1.92, 7.94], [2.69, 6.33, 7.98], [1.32, 4.25, 7.29], [4.73, 6.3, 9.57], [0.09, 8.62, 9.53], [0.02, 4.15, 9.57], [4.75, 2.0, 9.77], [1.56, 4.1, 11.76], [3.13, 6.42, 11.87], [3.13, 1.95, 11.87], [1.57, 8.75, 11.96], [4.7, 1.9, 14.01], [0.0, 4.23, 14.11], [0.0, 8.7, 14.11], [4.7, 6.56, 14.2], [1.57, 8.65, 16.25], [3.13, 2.03, 16.34], [3.13, 6.5, 16.34], [1.57, 4.36, 16.44], [4.7, 6.45, 18.49], [0.0, 8.78, 18.58], [0.0, 4.31, 18.58], [4.7, 2.17, 18.67], [1.57, 4.26, 20.72], [3.13, 6.59, 20.81], [3.13, 2.11, 20.81], [1.57, 8.92, 20.91], [4.69, 2.06, 22.95], [6.26, 4.38, 23.04], [6.26, 8.85, 23.04], [4.7, 6.71, 23.14], [1.56, 8.8, 25.17], [3.13, 2.18, 25.28], [3.12, 6.66, 25.28], [1.56, 4.52, 25.37], [4.63, 6.58, 27.47], [0.0, 8.87, 27.5], [0.01, 4.48, 27.51], [4.76, 2.31, 27.56], [2.71, 2.19, 45.95], [1.52, 4.43, 46.63], [0.04, 4.43, 44.45], [4.8, 2.19, 44.39], [3.17, 2.19, 42.27], [1.65, 4.42, 42.3], [0.05, 4.42, 40.18], [4.79, 2.18, 40.18], [3.18, 2.18, 38.07], [1.66, 4.42, 38.07], [0.05, 4.42, 35.96], [4.79, 2.18, 35.96], [3.17, 2.19, 33.86], [1.67, 4.43, 33.86], [0.03, 4.43, 31.77], [4.8, 2.2, 31.76], [3.17, 2.25, 29.67], [1.61, 4.45, 29.64], [2.71, 6.67, 45.95], [1.52, 8.9, 46.63], [0.04, 8.9, 44.45], [4.8, 6.67, 44.39], [3.17, 6.66, 42.27], [1.65, 8.89, 42.3], [0.05, 8.89, 40.18], [4.79, 6.65, 40.18], [3.18, 6.65, 38.07], [1.66, 8.89, 38.07], [0.05, 8.89, 35.96], [4.79, 6.65, 35.96], [3.18, 6.66, 33.85], [1.66, 8.9, 33.86], [0.05, 8.91, 31.76], [4.8, 6.67, 31.74], [3.16, 6.64, 29.66], [1.74, 8.92, 29.71]], "relaxed_positions_A": [[1.54, 8.49, 7.13], [2.68, 1.92, 7.94], [2.69, 6.33, 7.98], [1.32, 4.25, 7.29], [4.73, 6.3, 9.57], [0.09, 8.62, 9.53], [0.02, 4.15, 9.57], [4.75, 2.0, 9.77], [1.56, 4.1, 11.76], [3.13, 6.42, 11.87], [3.13, 1.95, 11.87], [1.57, 8.75, 11.96], [4.7, 1.9, 14.01], [0.0, 4.23, 14.11], [0.0, 8.7, 14.11], [4.7, 6.56, 14.2], [1.57, 8.65, 16.25], [3.13, 2.03, 16.34], [3.13, 6.5, 16.34], [1.57, 4.36, 16.44], [4.7, 6.45, 18.49], [0.0, 8.78, 18.58], [0.0, 4.31, 18.58], [4.7, 2.17, 18.67], [1.57, 4.26, 20.72], [3.13, 6.59, 20.81], [3.13, 2.11, 20.81], [1.57, 8.92, 20.91], [4.69, 2.06, 22.95], [6.26, 4.38, 23.04], [6.26, 8.85, 23.04], [4.7, 6.71, 23.14], [1.56, 8.8, 25.17], [3.13, 2.18, 25.28], [3.12, 6.66, 25.28], [1.56, 4.52, 25.37], [4.63, 6.58, 27.47], [0.0, 8.87, 27.5], [0.01, 4.48, 27.51], [4.76, 2.31, 27.56], [2.71, 2.19, 45.95], [1.52, 4.43, 46.63], [0.04, 4.43, 44.45], [4.8, 2.19, 44.39], [3.17, 2.19, 42.27], [1.65, 4.42, 42.3], [0.05, 4.42, 40.18], [4.79, 2.18, 40.18], [3.18, 2.18, 38.07], [1.66, 4.42, 38.07], [0.05, 4.42, 35.96], [4.79, 2.18, 35.96], [3.17, 2.19, 33.86], [1.67, 4.43, 33.86], [0.03, 4.43, 31.77], [4.8, 2.2, 31.76], [3.17, 2.25, 29.67], [1.61, 4.45, 29.64], [2.71, 6.67, 45.95], [1.52, 8.9, 46.63], [0.04, 8.9, 44.45], [4.8, 6.67, 44.39], [3.17, 6.66, 42.27], [1.65, 8.89, 42.3], [0.05, 8.89, 40.18], [4.79, 6.65, 40.18], [3.18, 6.65, 38.07], [1.66, 8.89, 38.07], [0.05, 8.89, 35.96], [4.79, 6.65, 35.96], [3.18, 6.66, 33.85], [1.66, 8.9, 33.86], [0.05, 8.91, 31.76], [4.8, 6.67, 31.74], [3.16, 6.64, 29.66], [1.74, 8.92, 29.71]], "largest_force_eV_per_A": 0.029}, "run_times": ["structure search with the learned potential PET-MAD and D3 (76 atoms): 119 s on 16 vCPUs (AMD EPYC).", "r²SCAN+rVV10 potentials and edges of a bulk crystal in our DFT code, 2 runs (2 to 4 atoms): 4 to 5 s each on 16 vCPUs (AMD EPYC).", "HSE06 band edges of a bulk crystal in our DFT code, 2 runs (2 to 4 atoms): 8 to 26 s each on 16 vCPUs (AMD EPYC, Intel Xeon).", "r²SCAN+rVV10 relaxation of a slab in our DFT code, 3 runs (36 to 76 atoms): 30 to 125 s each on 16 vCPUs (AMD EPYC).", "r²SCAN+rVV10 single point of a slab in our DFT code, 3 runs (36 to 76 atoms): 33 to 156 s each on 16 vCPUs (AMD EPYC, Intel Xeon)."]}